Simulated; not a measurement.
{"series": "Diffusion of Hf along grain boundaries of Cu (fcc)", "what_changes": "the boundary", "about": "These values are gathered from the members' own records, and the series may have further members that aren't given here. A pair of members is compared in the methods that have both. The methods disagree on it if two put it in opposite orders, each by more than any stated margin, and it's otherwise too close to tell if one is within that margin. Signs are counted likewise. A percentage is null where the mean size is within the margin. Agreement between methods doesn't show that they're right.", "quantities": [{"quantity": "activation energy in the easiest direction, in eV", "methods_and_checks": ["r²SCAN forms and saddles in the DFT code, from a learned potential's search, with the other methods as single points on those structures, scaled to their own lattices. They're at 0 K, with one defect in a small periodic cell. Each activation energy counts from the lowest state in its own cell, so a boundary that binds the mover can have a higher one than the crystal and still carry more. H, B, C, N and O were made to travel only as interstitials. This sort missed its lab check, of activation energies in metals. Differences between guests in one metal were off by 0.41 eV, or 148% of their measured size. Differences between metals' self-diffusion were off by 0.50 eV, or 54% of their measured size. Most guests' measurements are of the triple product, which includes segregation, and were compared with the route's top over the guest in the perfect crystal. The median of three of our higher-energy boundaries stood for a polycrystal. Each was taken in its easiest direction, though a real polycrystal needs the harder ones too."], "members": [{"member": "Σ3 (111)[1-10] symmetric tilt boundary", "r²SCAN": 1.6, "PBEsol": 1.71, "RPBE": 1.41}, {"member": "Σ11 (113)[1-10] symmetric tilt boundary", "r²SCAN": 1.44, "PBEsol": 1.52, "RPBE": 1.24}, {"member": "Σ5 (310)[001] symmetric tilt boundary", "note": "For Hf in place of Cu, with one Cu vacancy, at the boundary: in this narrow cell it can travel through its periodic image, by a closed row of displaced atoms or by leaving a part of itself behind, which is no lone defect's route. Such forms, and the hops whose proposed paths do so, were set aside. For Hf as an interstitial, or on a site beside an interstitial Cu atom, at the boundary: in this narrow cell it can travel through its periodic image, by a closed row of displaced atoms or by leaving a part of itself behind, which is no lone defect's route. Such forms, and the hops whose proposed paths do so, were set aside. ", "r²SCAN": 2.1, "PBEsol": 2.1, "RPBE": 1.84}, {"member": "Σ5 (210)[001] symmetric tilt boundary", "note": "For Hf in place of Cu, with one Cu vacancy, at the boundary: in this narrow cell it can travel through its periodic image, by a closed row of displaced atoms or by leaving a part of itself behind, which is no lone defect's route. Such forms, and the hops whose proposed paths do so, were set aside. ", "r²SCAN": 1.67, "PBEsol": 1.76, "RPBE": 1.43}], "agreement": {"margin": 0.05, "all methods": {"on_each_member's_sign": {"agree": 4, "disagree": 0}, "on_each_pair's_order": {"agree": 5, "disagree": 0, "too_close_to_tell": 1}}, "PBEsol against r²SCAN": {"on_each_member's_sign": {"agree": 4, "disagree": 0}, "on_each_pair's_order": {"agree": 5, "disagree": 0, "too_close_to_tell": 1}, "mean_difference": 0.07, "mean_absolute_difference_as_percent_of_the_mean_size": 4.1, "mean_absolute_difference_in_changes_between_members_as_percent_of_their_mean_size": 16.6}, "RPBE against r²SCAN": {"on_each_member's_sign": {"agree": 4, "disagree": 0}, "on_each_pair's_order": {"agree": 5, "disagree": 0, "too_close_to_tell": 1}, "mean_difference": -0.223, "mean_absolute_difference_as_percent_of_the_mean_size": 13.1, "mean_absolute_difference_in_changes_between_members_as_percent_of_their_mean_size": 12.2}}}, {"quantity": "segregation energy of the lowest state, in eV (negative where it's bound)", "methods_and_checks": ["r²SCAN forms and saddles in the DFT code, from a learned potential's search, with the other methods as single points on those structures, scaled to their own lattices. They're at 0 K, with one defect in a small periodic cell. Each activation energy counts from the lowest state in its own cell, so a boundary that binds the mover can have a higher one than the crystal and still carry more. H, B, C, N and O were made to travel only as interstitials. This sort missed its lab check, of activation energies in metals. Differences between guests in one metal were off by 0.41 eV, or 148% of their measured size. Differences between metals' self-diffusion were off by 0.50 eV, or 54% of their measured size. Most guests' measurements are of the triple product, which includes segregation, and were compared with the route's top over the guest in the perfect crystal. The median of three of our higher-energy boundaries stood for a polycrystal. Each was taken in its easiest direction, though a real polycrystal needs the harder ones too."], "members": [{"member": "Σ3 (111)[1-10] symmetric tilt boundary", "r²SCAN": 0.05, "PBEsol": 0.05, "RPBE": 0.04}, {"member": "Σ11 (113)[1-10] symmetric tilt boundary", "r²SCAN": -0.39, "PBEsol": -0.4, "RPBE": -0.32}, {"member": "Σ5 (310)[001] symmetric tilt boundary", "note": "For Hf in place of Cu, with one Cu vacancy, at the boundary: in this narrow cell it can travel through its periodic image, by a closed row of displaced atoms or by leaving a part of itself behind, which is no lone defect's route. Such forms, and the hops whose proposed paths do so, were set aside. For Hf as an interstitial, or on a site beside an interstitial Cu atom, at the boundary: in this narrow cell it can travel through its periodic image, by a closed row of displaced atoms or by leaving a part of itself behind, which is no lone defect's route. Such forms, and the hops whose proposed paths do so, were set aside. ", "r²SCAN": -1.52, "PBEsol": -1.52, "RPBE": -1.25}, {"member": "Σ5 (210)[001] symmetric tilt boundary", "note": "For Hf in place of Cu, with one Cu vacancy, at the boundary: in this narrow cell it can travel through its periodic image, by a closed row of displaced atoms or by leaving a part of itself behind, which is no lone defect's route. Such forms, and the hops whose proposed paths do so, were set aside. ", "r²SCAN": -1.22, "PBEsol": -1.26, "RPBE": -0.94}], "agreement": {"margin": 0.05, "all methods": {"on_each_member's_sign": {"agree": 3, "disagree": 0, "too_close_to_tell": 1}, "on_each_pair's_order": {"agree": 6, "disagree": 0}}, "PBEsol against r²SCAN": {"on_each_member's_sign": {"agree": 3, "disagree": 0, "too_close_to_tell": 1}, "on_each_pair's_order": {"agree": 6, "disagree": 0}, "mean_difference": -0.0125, "mean_absolute_difference_as_percent_of_the_mean_size": 1.6, "mean_absolute_difference_in_changes_between_members_as_percent_of_their_mean_size": 2.3}, "RPBE against r²SCAN": {"on_each_member's_sign": {"agree": 3, "disagree": 0, "too_close_to_tell": 1}, "on_each_pair's_order": {"agree": 6, "disagree": 0}, "mean_difference": 0.153, "mean_absolute_difference_as_percent_of_the_mean_size": 19.8, "mean_absolute_difference_in_changes_between_members_as_percent_of_their_mean_size": 19.3}}}, {"quantity": "activation energy in the easiest direction less the perfect crystal's, in eV", "methods_and_checks": ["r²SCAN forms and saddles in the DFT code, from a learned potential's search, with the other methods as single points on those structures, scaled to their own lattices. They're at 0 K, with one defect in a small periodic cell. Each activation energy counts from the lowest state in its own cell, so a boundary that binds the mover can have a higher one than the crystal and still carry more. H, B, C, N and O were made to travel only as interstitials. This sort missed its lab check, of activation energies in metals. Differences between guests in one metal were off by 0.41 eV, or 148% of their measured size. Differences between metals' self-diffusion were off by 0.50 eV, or 54% of their measured size. Most guests' measurements are of the triple product, which includes segregation, and were compared with the route's top over the guest in the perfect crystal. The median of three of our higher-energy boundaries stood for a polycrystal. Each was taken in its easiest direction, though a real polycrystal needs the harder ones too."], "members": [{"member": "Σ3 (111)[1-10] symmetric tilt boundary", "r²SCAN": -0.04, "PBEsol": -0.03, "RPBE": -0.04}, {"member": "Σ11 (113)[1-10] symmetric tilt boundary", "r²SCAN": -0.21, "PBEsol": -0.23, "RPBE": -0.21}, {"member": "Σ5 (310)[001] symmetric tilt boundary", "note": "For Hf in place of Cu, with one Cu vacancy, at the boundary: in this narrow cell it can travel through its periodic image, by a closed row of displaced atoms or by leaving a part of itself behind, which is no lone defect's route. Such forms, and the hops whose proposed paths do so, were set aside. For Hf as an interstitial, or on a site beside an interstitial Cu atom, at the boundary: in this narrow cell it can travel through its periodic image, by a closed row of displaced atoms or by leaving a part of itself behind, which is no lone defect's route. Such forms, and the hops whose proposed paths do so, were set aside. ", "r²SCAN": 0.45, "PBEsol": 0.36, "RPBE": 0.39}, {"member": "Σ5 (210)[001] symmetric tilt boundary", "note": "For Hf in place of Cu, with one Cu vacancy, at the boundary: in this narrow cell it can travel through its periodic image, by a closed row of displaced atoms or by leaving a part of itself behind, which is no lone defect's route. Such forms, and the hops whose proposed paths do so, were set aside. ", "r²SCAN": 0.03, "PBEsol": 0.02, "RPBE": -0.02}], "agreement": {"margin": 0.05, "all methods": {"on_each_member's_sign": {"agree": 2, "disagree": 0, "too_close_to_tell": 2}, "on_each_pair's_order": {"agree": 5, "disagree": 0, "too_close_to_tell": 1}}, "PBEsol against r²SCAN": {"on_each_member's_sign": {"agree": 2, "disagree": 0, "too_close_to_tell": 2}, "on_each_pair's_order": {"agree": 5, "disagree": 0, "too_close_to_tell": 1}, "mean_difference": -0.0275, "mean_absolute_difference_as_percent_of_the_mean_size": 17.8, "mean_absolute_difference_in_changes_between_members_as_percent_of_their_mean_size": 15.1}, "RPBE against r²SCAN": {"on_each_member's_sign": {"agree": 2, "disagree": 0, "too_close_to_tell": 2}, "on_each_pair's_order": {"agree": 5, "disagree": 0, "too_close_to_tell": 1}, "mean_difference": -0.0275, "mean_absolute_difference_as_percent_of_the_mean_size": 15.1, "mean_absolute_difference_in_changes_between_members_as_percent_of_their_mean_size": 11.2}}}, {"quantity": "activation energy of that mover's dilute flux in the easiest direction less the perfect crystal's, in eV (with the segregation energy counted)", "methods_and_checks": ["r²SCAN forms and saddles in the DFT code, from a learned potential's search, with the other methods as single points on those structures, scaled to their own lattices. They're at 0 K, with one defect in a small periodic cell. Each activation energy counts from the lowest state in its own cell, so a boundary that binds the mover can have a higher one than the crystal and still carry more. H, B, C, N and O were made to travel only as interstitials. This sort missed its lab check, of activation energies in metals. Differences between guests in one metal were off by 0.41 eV, or 148% of their measured size. Differences between metals' self-diffusion were off by 0.50 eV, or 54% of their measured size. Most guests' measurements are of the triple product, which includes segregation, and were compared with the route's top over the guest in the perfect crystal. The median of three of our higher-energy boundaries stood for a polycrystal. Each was taken in its easiest direction, though a real polycrystal needs the harder ones too."], "members": [{"member": "Σ3 (111)[1-10] symmetric tilt boundary", "RPBE": 0.0}, {"member": "Σ11 (113)[1-10] symmetric tilt boundary", "r²SCAN": -0.6, "PBEsol": -0.63, "RPBE": -0.53}, {"member": "Σ5 (310)[001] symmetric tilt boundary", "note": "For Hf in place of Cu, with one Cu vacancy, at the boundary: in this narrow cell it can travel through its periodic image, by a closed row of displaced atoms or by leaving a part of itself behind, which is no lone defect's route. Such forms, and the hops whose proposed paths do so, were set aside. For Hf as an interstitial, or on a site beside an interstitial Cu atom, at the boundary: in this narrow cell it can travel through its periodic image, by a closed row of displaced atoms or by leaving a part of itself behind, which is no lone defect's route. Such forms, and the hops whose proposed paths do so, were set aside. ", "r²SCAN": -1.07, "PBEsol": -1.17, "RPBE": -0.86}, {"member": "Σ5 (210)[001] symmetric tilt boundary", "note": "For Hf in place of Cu, with one Cu vacancy, at the boundary: in this narrow cell it can travel through its periodic image, by a closed row of displaced atoms or by leaving a part of itself behind, which is no lone defect's route. Such forms, and the hops whose proposed paths do so, were set aside. ", "r²SCAN": -1.19, "PBEsol": -1.24, "RPBE": -0.96}]}]}